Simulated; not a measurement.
{"series": "Thermal ALD from Cu(acac)2 and AlH(CH3)2", "what_changes": "the film or its face", "about": "These values are gathered from the members' own records, and the series may have further members that aren't given here. A pair of members is compared in the methods that have both. The methods disagree on it if two put it in opposite orders, each by more than any stated margin, and it's otherwise too close to tell if one is within that margin. Signs are counted likewise. A percentage is null where the mean size is within the margin. Agreement between methods doesn't show that they're right.", "quantities": [{"quantity": "the lowest temperature at which the precursor by itself goes on depositing its metal, or a carbide, nitride, oxide or phosphide of it, in K", "methods_and_checks": ["Our own mean-field simulations of thermal ALD on one face of the film, every 25 °C from 50 to 650 °C, with rate constants from plane-wave DFT: rev-vdW-DF2's structures and vibrations, and each functional's single points. Doses are 10 Pa of the precursor for 2 s and 100 Pa of each co-reactant for 10 s. optB88-vdW is close kin to rev-vdW-DF2, and RPBE has no dispersion, which can give a molecule a false barrier to landing. The model has only the film's own surface and buries free carbon only where a quantity says so, so it can miss the decomposition that ends a real window. It assumes that by-products never return, so that an uphill cycle can run, that a dose of Si or B limits itself, and that just one layer of a compound film can react in a cycle, and mixes freely. It also assumes that H and a co-reactant's own species don't crowd the precursor's, though in DFT's layers they do. Many windows rest on that, so a note gives rev-vdW-DF2's value with shared crowding where it differs. Each cycle has its own list of steps, whose choice can change a carbon-bearing precursor's growth hundreds of times, and decide whether there is any. A full layer can jam, since a step's products need their whole size in it, which can give a false lack of growth. Growth can be very sensitive to those sizes: making one residue 7% smaller cut one cycle's a hundredfold, and giving fragments that differ only in H their own sizes, in place of one, moved some onsets by over 200 K, in several functionals alike. Growth counts as the film's where it's near its composition, the precursor doesn't go on depositing with its residues, and no one foreign solid stays favoured, with over one atom a nm² of its foreign elements on the face, through all the doses (in unlimited growth, the precursor's) of the last cycle, or of most of the last ones where they swing. One usually is after some dose, so a real film may be impure. Growth doesn't count as self-limited where a longer dose of the precursor, or of a co-reactant with Al or Zn, was found to raise the deposit steeply, to several layers. All four functionals put every checked deposition from a halide, a carbonyl or RuO4 too far uphill, by about half of its enthalpy's mean size, so a lack of growth, or etching, may be false even where they agree. This model missed our pass mark against published processes (70% of each outcome right, and temperatures within 50 K, better than guessing their median and 75% in order). So did an earlier version, whose cases guided its changes. It ran at its own doses, on flat faces, and is fitted to no case, but wasn't built blind to any. Growth counted, self-limited or not, at any temperature that the paper tried, unless one foreign solid stayed favoured. The figures are rev-vdW-DF2's. Its new cases are too few for a pass. Of 6 processes that grew the metal, it grew it in 3, but all of those are just old cases with one more dose. In 6 that grew an oxide or a nitride, it grew no metal, but nothing else either. For 7 precursors, its temperatures of decomposition were a mean 219 K from the published ones (42% of the absolute temperature; +162 K with its sign), or 120 K (23%; +40 K) if their carbon can become graphite, against 85 K for guessing their median. Many of the published ones are only upper bounds, and one is disputed. On the old cases, which are no test of the changes, it grew the metal in 19 of the 24 that did (RPBE in 4, and rev-vdW-DF2 in 2 if every adsorbate crowds every other), and wrongly in 3 of the 11 that didn't. It was off by 78 K (16%; +58 K) in 18 lowest reported temperatures of growth, against 47 K for guessing, and by 267 K (50%; +255 K) in 8 of decomposition, or 126 K (24%; +37 K) with graphite, against 86 K. Temperatures outside 50 to 650 °C count as those ends, and without graphite 9 of the 15 precursors didn't decompose below 650 °C. Most of the processes that grew the metal burn the ligands of Ru, Rh or Ir, and none confirms the model's growth from a chloride, or of a silicide or an aluminide. The model also missed our pass mark on published processes for Co, Cu, Ni, Pt, W and four nitrides, with no silicide or aluminide among them. They were listed beforehand, but the model was then changed after runs on closely related cycles, and a few weren't calculated. In rev-vdW-DF2 it grew the metal in 13 of 15 that did (7 if every adsorbate crowds every other, and 4 in RPBE), though two of those were only a Cu precursor's own decomposition. The count stayed at 13 until more of nitrogen's steps were added, which made it 14, but that came after these results had been seen, so the gain is no test. It grew the metal in just 2 of 12 more that had been set aside as poorer tests. It grew a conducting nitride in 2 of 10 that did, and only from 450 °C. Of 28 that gave an oxide, another nitride or nothing, it wrongly grew the conductor in 11 (4 with that crowding), and nothing in 14. With O₂ or O₃ as the only co-reactant, all 12 processes of Co, Cu, Ni and W really gave oxides, but it gave the metal in 7. It was off by a mean 122 K (23% of the absolute temperature; +89 K with its sign) in 11 lowest reported temperatures of growth, most of all on the nitrides, against 79 K for guessing their median. In 11 temperatures of decomposition, many only bounds and none on Cu or Ni, it was off by 264 K (51%; +264 K), or 135 K (26%; +84 K) with graphite, against 66 K. Those figures count as 650 °C the 2 that didn't grow below that, and the 7 that didn't decompose (1 with graphite)."], "members": [{"member": "η₂-CuAl(001)", "note": "No temperature can be given in rev-vdW-DF2, r²SCAN+rVV10 and optB88-vdW. Any metal from the precursor by itself grows at this compound face's rates, though it would soon cover the face, so such growth may be false. As the precursor lands, a ligand already lets go of much of its hold on the metal, so its binding includes that, and its first barriers aren't those of the whole molecule. Whether a search finds such a form is partly chance, and can make similar precursors' binding differ by over 2 eV. The precursor's carbon has no sink in the model's main runs, so any that stays shuts the face, and limits the growth by assumption. A lack of deposition by the precursor alone, or a window's upper end, is therefore no sign that it's stable. In the other limit, if its carbon can also become graphite with no barrier, which may be too easy, the precursor alone still stops up to 650 °C in rev-vdW-DF2. Other residues, or fragments that don't reach bare C, can still shut the face, so that is no sign of stability either. Near or below the simulated amounts of O*, DFT's layers rebuild the face or react, so their saturation is unsure, and a real face may go on reacting.", "RPBE": 923.0}, {"member": "θ-CuAl₂(001)", "note": "No temperature can be given in rev-vdW-DF2, r²SCAN+rVV10, optB88-vdW and RPBE. As the precursor lands, a ligand already lets go of much of its hold on the metal, so its binding includes that, and its first barriers aren't those of the whole molecule. Whether a search finds such a form is partly chance, and can make similar precursors' binding differ by over 2 eV. The precursor's carbon has no sink in the model's main runs, so any that stays shuts the face, and limits the growth by assumption. A lack of deposition by the precursor alone, or a window's upper end, is therefore no sign that it's stable. In the other limit, if its carbon can also become graphite with no barrier, which may be too easy, the precursor alone still stops up to 650 °C in rev-vdW-DF2. Other residues, or fragments that don't reach bare C, can still shut the face, so that is no sign of stability either. Near or below the simulated amounts of O*, DFT's layers rebuild the face or react, so their saturation is unsure, and a real face may go on reacting."}, {"member": "θ-CuAl₂(101)", "note": "No temperature can be given in r²SCAN+rVV10. With shared crowding, none. Any metal from the precursor by itself grows at this compound face's rates, though it would soon cover the face, so such growth may be false. As the precursor lands, a ligand already lets go of much of its hold on the metal, so its binding includes that, and its first barriers aren't those of the whole molecule. Whether a search finds such a form is partly chance, and can make similar precursors' binding differ by over 2 eV. The precursor's carbon has no sink in the model's main runs, so any that stays shuts the face, and limits the growth by assumption. A lack of deposition by the precursor alone, or a window's upper end, is therefore no sign that it's stable. In the other limit, if its carbon can also become graphite with no barrier, which may be too easy, the precursor alone still stops up to 650 °C in rev-vdW-DF2. Other residues, or fragments that don't reach bare C, can still shut the face, so that is no sign of stability either. Near or below the simulated amounts of O*, DFT's layers rebuild the face or react, so their saturation is unsure, and a real face may go on reacting.", "rev-vdW-DF2": 873.0, "optB88-vdW": 898.0, "RPBE": 873.0}]}, {"quantity": "the lowest temperature at which one dose of the precursor by itself leaves a C atom a nm² in broken ligands, in K", "methods_and_checks": ["Our own mean-field simulations of thermal ALD on one face of the film, every 25 °C from 50 to 650 °C, with rate constants from plane-wave DFT: rev-vdW-DF2's structures and vibrations, and each functional's single points. Doses are 10 Pa of the precursor for 2 s and 100 Pa of each co-reactant for 10 s. optB88-vdW is close kin to rev-vdW-DF2, and RPBE has no dispersion, which can give a molecule a false barrier to landing. The model has only the film's own surface and buries free carbon only where a quantity says so, so it can miss the decomposition that ends a real window. It assumes that by-products never return, so that an uphill cycle can run, that a dose of Si or B limits itself, and that just one layer of a compound film can react in a cycle, and mixes freely. It also assumes that H and a co-reactant's own species don't crowd the precursor's, though in DFT's layers they do. Many windows rest on that, so a note gives rev-vdW-DF2's value with shared crowding where it differs. Each cycle has its own list of steps, whose choice can change a carbon-bearing precursor's growth hundreds of times, and decide whether there is any. A full layer can jam, since a step's products need their whole size in it, which can give a false lack of growth. Growth can be very sensitive to those sizes: making one residue 7% smaller cut one cycle's a hundredfold, and giving fragments that differ only in H their own sizes, in place of one, moved some onsets by over 200 K, in several functionals alike. Growth counts as the film's where it's near its composition, the precursor doesn't go on depositing with its residues, and no one foreign solid stays favoured, with over one atom a nm² of its foreign elements on the face, through all the doses (in unlimited growth, the precursor's) of the last cycle, or of most of the last ones where they swing. One usually is after some dose, so a real film may be impure. Growth doesn't count as self-limited where a longer dose of the precursor, or of a co-reactant with Al or Zn, was found to raise the deposit steeply, to several layers. All four functionals put every checked deposition from a halide, a carbonyl or RuO4 too far uphill, by about half of its enthalpy's mean size, so a lack of growth, or etching, may be false even where they agree. This model missed our pass mark against published processes (70% of each outcome right, and temperatures within 50 K, better than guessing their median and 75% in order). So did an earlier version, whose cases guided its changes. It ran at its own doses, on flat faces, and is fitted to no case, but wasn't built blind to any. Growth counted, self-limited or not, at any temperature that the paper tried, unless one foreign solid stayed favoured. The figures are rev-vdW-DF2's. Its new cases are too few for a pass. Of 6 processes that grew the metal, it grew it in 3, but all of those are just old cases with one more dose. In 6 that grew an oxide or a nitride, it grew no metal, but nothing else either. For 7 precursors, its temperatures of decomposition were a mean 219 K from the published ones (42% of the absolute temperature; +162 K with its sign), or 120 K (23%; +40 K) if their carbon can become graphite, against 85 K for guessing their median. Many of the published ones are only upper bounds, and one is disputed. On the old cases, which are no test of the changes, it grew the metal in 19 of the 24 that did (RPBE in 4, and rev-vdW-DF2 in 2 if every adsorbate crowds every other), and wrongly in 3 of the 11 that didn't. It was off by 78 K (16%; +58 K) in 18 lowest reported temperatures of growth, against 47 K for guessing, and by 267 K (50%; +255 K) in 8 of decomposition, or 126 K (24%; +37 K) with graphite, against 86 K. Temperatures outside 50 to 650 °C count as those ends, and without graphite 9 of the 15 precursors didn't decompose below 650 °C. Most of the processes that grew the metal burn the ligands of Ru, Rh or Ir, and none confirms the model's growth from a chloride, or of a silicide or an aluminide. The model also missed our pass mark on published processes for Co, Cu, Ni, Pt, W and four nitrides, with no silicide or aluminide among them. They were listed beforehand, but the model was then changed after runs on closely related cycles, and a few weren't calculated. In rev-vdW-DF2 it grew the metal in 13 of 15 that did (7 if every adsorbate crowds every other, and 4 in RPBE), though two of those were only a Cu precursor's own decomposition. The count stayed at 13 until more of nitrogen's steps were added, which made it 14, but that came after these results had been seen, so the gain is no test. It grew the metal in just 2 of 12 more that had been set aside as poorer tests. It grew a conducting nitride in 2 of 10 that did, and only from 450 °C. Of 28 that gave an oxide, another nitride or nothing, it wrongly grew the conductor in 11 (4 with that crowding), and nothing in 14. With O₂ or O₃ as the only co-reactant, all 12 processes of Co, Cu, Ni and W really gave oxides, but it gave the metal in 7. It was off by a mean 122 K (23% of the absolute temperature; +89 K with its sign) in 11 lowest reported temperatures of growth, most of all on the nitrides, against 79 K for guessing their median. In 11 temperatures of decomposition, many only bounds and none on Cu or Ni, it was off by 264 K (51%; +264 K), or 135 K (26%; +84 K) with graphite, against 66 K. Those figures count as 650 °C the 2 that didn't grow below that, and the 7 that didn't decompose (1 with graphite)."], "members": [{"member": "η₂-CuAl(001)", "note": "Perhaps lower in rev-vdW-DF2, r²SCAN+rVV10, optB88-vdW and RPBE. Any metal from the precursor by itself grows at this compound face's rates, though it would soon cover the face, so such growth may be false. As the precursor lands, a ligand already lets go of much of its hold on the metal, so its binding includes that, and its first barriers aren't those of the whole molecule. Whether a search finds such a form is partly chance, and can make similar precursors' binding differ by over 2 eV. The precursor's carbon has no sink in the model's main runs, so any that stays shuts the face, and limits the growth by assumption. A lack of deposition by the precursor alone, or a window's upper end, is therefore no sign that it's stable. In the other limit, if its carbon can also become graphite with no barrier, which may be too easy, the precursor alone still stops up to 650 °C in rev-vdW-DF2. Other residues, or fragments that don't reach bare C, can still shut the face, so that is no sign of stability either. Near or below the simulated amounts of O*, DFT's layers rebuild the face or react, so their saturation is unsure, and a real face may go on reacting.", "rev-vdW-DF2": 323.0, "r²SCAN+rVV10": 323.0, "optB88-vdW": 323.0, "RPBE": 323.0}, {"member": "θ-CuAl₂(001)", "note": "Perhaps lower in rev-vdW-DF2, r²SCAN+rVV10, optB88-vdW and RPBE. As the precursor lands, a ligand already lets go of much of its hold on the metal, so its binding includes that, and its first barriers aren't those of the whole molecule. Whether a search finds such a form is partly chance, and can make similar precursors' binding differ by over 2 eV. The precursor's carbon has no sink in the model's main runs, so any that stays shuts the face, and limits the growth by assumption. A lack of deposition by the precursor alone, or a window's upper end, is therefore no sign that it's stable. In the other limit, if its carbon can also become graphite with no barrier, which may be too easy, the precursor alone still stops up to 650 °C in rev-vdW-DF2. Other residues, or fragments that don't reach bare C, can still shut the face, so that is no sign of stability either. Near or below the simulated amounts of O*, DFT's layers rebuild the face or react, so their saturation is unsure, and a real face may go on reacting.", "rev-vdW-DF2": 323.0, "r²SCAN+rVV10": 323.0, "optB88-vdW": 323.0, "RPBE": 323.0}, {"member": "θ-CuAl₂(101)", "note": "Perhaps lower in rev-vdW-DF2, r²SCAN+rVV10 and optB88-vdW. Any metal from the precursor by itself grows at this compound face's rates, though it would soon cover the face, so such growth may be false. As the precursor lands, a ligand already lets go of much of its hold on the metal, so its binding includes that, and its first barriers aren't those of the whole molecule. Whether a search finds such a form is partly chance, and can make similar precursors' binding differ by over 2 eV. The precursor's carbon has no sink in the model's main runs, so any that stays shuts the face, and limits the growth by assumption. A lack of deposition by the precursor alone, or a window's upper end, is therefore no sign that it's stable. In the other limit, if its carbon can also become graphite with no barrier, which may be too easy, the precursor alone still stops up to 650 °C in rev-vdW-DF2. Other residues, or fragments that don't reach bare C, can still shut the face, so that is no sign of stability either. Near or below the simulated amounts of O*, DFT's layers rebuild the face or react, so their saturation is unsure, and a real face may go on reacting.", "rev-vdW-DF2": 323.0, "r²SCAN+rVV10": 323.0, "optB88-vdW": 323.0, "RPBE": 373.0}], "agreement": {"margin": 25.0, "all methods but RPBE": {"on_each_member's_sign": {"agree": 3, "disagree": 0}, "on_each_pair's_order": {"agree": 0, "disagree": 0, "too_close_to_tell": 3}}, "all methods": {"on_each_member's_sign": {"agree": 3, "disagree": 0}, "on_each_pair's_order": {"agree": 0, "disagree": 0, "too_close_to_tell": 3}}, "r²SCAN+rVV10 against rev-vdW-DF2": {"on_each_member's_sign": {"agree": 3, "disagree": 0}, "on_each_pair's_order": {"agree": 0, "disagree": 0, "too_close_to_tell": 3}, "mean_difference": 0.0, "mean_absolute_difference_as_percent_of_the_mean_size": 0.0, "mean_absolute_difference_in_changes_between_members_as_percent_of_their_mean_size": null}, "optB88-vdW against rev-vdW-DF2": {"on_each_member's_sign": {"agree": 3, "disagree": 0}, "on_each_pair's_order": {"agree": 0, "disagree": 0, "too_close_to_tell": 3}, "mean_difference": 0.0, "mean_absolute_difference_as_percent_of_the_mean_size": 0.0, "mean_absolute_difference_in_changes_between_members_as_percent_of_their_mean_size": null}, "RPBE against rev-vdW-DF2": {"on_each_member's_sign": {"agree": 3, "disagree": 0}, "on_each_pair's_order": {"agree": 0, "disagree": 0, "too_close_to_tell": 3}, "mean_difference": 16.7, "mean_absolute_difference_as_percent_of_the_mean_size": 5.2, "mean_absolute_difference_in_changes_between_members_as_percent_of_their_mean_size": null}}}, {"quantity": "the width of the film's window of self-limited growth up to 400 °C, in K (25 for each temperature in it)", "methods_and_checks": ["Our own mean-field simulations of thermal ALD on one face of the film, every 25 °C from 50 to 650 °C, with rate constants from plane-wave DFT: rev-vdW-DF2's structures and vibrations, and each functional's single points. Doses are 10 Pa of the precursor for 2 s and 100 Pa of each co-reactant for 10 s. optB88-vdW is close kin to rev-vdW-DF2, and RPBE has no dispersion, which can give a molecule a false barrier to landing. The model has only the film's own surface and buries free carbon only where a quantity says so, so it can miss the decomposition that ends a real window. It assumes that by-products never return, so that an uphill cycle can run, that a dose of Si or B limits itself, and that just one layer of a compound film can react in a cycle, and mixes freely. It also assumes that H and a co-reactant's own species don't crowd the precursor's, though in DFT's layers they do. Many windows rest on that, so a note gives rev-vdW-DF2's value with shared crowding where it differs. Each cycle has its own list of steps, whose choice can change a carbon-bearing precursor's growth hundreds of times, and decide whether there is any. A full layer can jam, since a step's products need their whole size in it, which can give a false lack of growth. Growth can be very sensitive to those sizes: making one residue 7% smaller cut one cycle's a hundredfold, and giving fragments that differ only in H their own sizes, in place of one, moved some onsets by over 200 K, in several functionals alike. Growth counts as the film's where it's near its composition, the precursor doesn't go on depositing with its residues, and no one foreign solid stays favoured, with over one atom a nm² of its foreign elements on the face, through all the doses (in unlimited growth, the precursor's) of the last cycle, or of most of the last ones where they swing. One usually is after some dose, so a real film may be impure. Growth doesn't count as self-limited where a longer dose of the precursor, or of a co-reactant with Al or Zn, was found to raise the deposit steeply, to several layers. All four functionals put every checked deposition from a halide, a carbonyl or RuO4 too far uphill, by about half of its enthalpy's mean size, so a lack of growth, or etching, may be false even where they agree. This model missed our pass mark against published processes (70% of each outcome right, and temperatures within 50 K, better than guessing their median and 75% in order). So did an earlier version, whose cases guided its changes. It ran at its own doses, on flat faces, and is fitted to no case, but wasn't built blind to any. Growth counted, self-limited or not, at any temperature that the paper tried, unless one foreign solid stayed favoured. The figures are rev-vdW-DF2's. Its new cases are too few for a pass. Of 6 processes that grew the metal, it grew it in 3, but all of those are just old cases with one more dose. In 6 that grew an oxide or a nitride, it grew no metal, but nothing else either. For 7 precursors, its temperatures of decomposition were a mean 219 K from the published ones (42% of the absolute temperature; +162 K with its sign), or 120 K (23%; +40 K) if their carbon can become graphite, against 85 K for guessing their median. Many of the published ones are only upper bounds, and one is disputed. On the old cases, which are no test of the changes, it grew the metal in 19 of the 24 that did (RPBE in 4, and rev-vdW-DF2 in 2 if every adsorbate crowds every other), and wrongly in 3 of the 11 that didn't. It was off by 78 K (16%; +58 K) in 18 lowest reported temperatures of growth, against 47 K for guessing, and by 267 K (50%; +255 K) in 8 of decomposition, or 126 K (24%; +37 K) with graphite, against 86 K. Temperatures outside 50 to 650 °C count as those ends, and without graphite 9 of the 15 precursors didn't decompose below 650 °C. Most of the processes that grew the metal burn the ligands of Ru, Rh or Ir, and none confirms the model's growth from a chloride, or of a silicide or an aluminide. The model also missed our pass mark on published processes for Co, Cu, Ni, Pt, W and four nitrides, with no silicide or aluminide among them. They were listed beforehand, but the model was then changed after runs on closely related cycles, and a few weren't calculated. In rev-vdW-DF2 it grew the metal in 13 of 15 that did (7 if every adsorbate crowds every other, and 4 in RPBE), though two of those were only a Cu precursor's own decomposition. The count stayed at 13 until more of nitrogen's steps were added, which made it 14, but that came after these results had been seen, so the gain is no test. It grew the metal in just 2 of 12 more that had been set aside as poorer tests. It grew a conducting nitride in 2 of 10 that did, and only from 450 °C. Of 28 that gave an oxide, another nitride or nothing, it wrongly grew the conductor in 11 (4 with that crowding), and nothing in 14. With O₂ or O₃ as the only co-reactant, all 12 processes of Co, Cu, Ni and W really gave oxides, but it gave the metal in 7. It was off by a mean 122 K (23% of the absolute temperature; +89 K with its sign) in 11 lowest reported temperatures of growth, most of all on the nitrides, against 79 K for guessing their median. In 11 temperatures of decomposition, many only bounds and none on Cu or Ni, it was off by 264 K (51%; +264 K), or 135 K (26%; +84 K) with graphite, against 66 K. Those figures count as 650 °C the 2 that didn't grow below that, and the 7 that didn't decompose (1 with graphite)."], "members": [{"member": "η₂-CuAl(001)", "note": "Any metal from the precursor by itself grows at this compound face's rates, though it would soon cover the face, so such growth may be false. As the precursor lands, a ligand already lets go of much of its hold on the metal, so its binding includes that, and its first barriers aren't those of the whole molecule. Whether a search finds such a form is partly chance, and can make similar precursors' binding differ by over 2 eV. The precursor's carbon has no sink in the model's main runs, so any that stays shuts the face, and limits the growth by assumption. A lack of deposition by the precursor alone, or a window's upper end, is therefore no sign that it's stable. In the other limit, if its carbon can also become graphite with no barrier, which may be too easy, the precursor alone still stops up to 650 °C in rev-vdW-DF2. Other residues, or fragments that don't reach bare C, can still shut the face, so that is no sign of stability either. At 125 °C in RPBE the cycles don't settle, but swing, and their mean is given. Such swings need the model's uniform layer, and may not be real. Near or below the simulated amounts of O*, DFT's layers rebuild the face or react, so their saturation is unsure, and a real face may go on reacting.", "rev-vdW-DF2": 0.0, "r²SCAN+rVV10": 0.0, "optB88-vdW": 0.0, "RPBE": 0.0}, {"member": "θ-CuAl₂(001)", "note": "As the precursor lands, a ligand already lets go of much of its hold on the metal, so its binding includes that, and its first barriers aren't those of the whole molecule. Whether a search finds such a form is partly chance, and can make similar precursors' binding differ by over 2 eV. The precursor's carbon has no sink in the model's main runs, so any that stays shuts the face, and limits the growth by assumption. A lack of deposition by the precursor alone, or a window's upper end, is therefore no sign that it's stable. In the other limit, if its carbon can also become graphite with no barrier, which may be too easy, the precursor alone still stops up to 650 °C in rev-vdW-DF2. Other residues, or fragments that don't reach bare C, can still shut the face, so that is no sign of stability either. Near or below the simulated amounts of O*, DFT's layers rebuild the face or react, so their saturation is unsure, and a real face may go on reacting.", "rev-vdW-DF2": 0.0, "r²SCAN+rVV10": 0.0, "optB88-vdW": 0.0, "RPBE": 0.0}, {"member": "θ-CuAl₂(101)", "note": "Any metal from the precursor by itself grows at this compound face's rates, though it would soon cover the face, so such growth may be false. As the precursor lands, a ligand already lets go of much of its hold on the metal, so its binding includes that, and its first barriers aren't those of the whole molecule. Whether a search finds such a form is partly chance, and can make similar precursors' binding differ by over 2 eV. The precursor's carbon has no sink in the model's main runs, so any that stays shuts the face, and limits the growth by assumption. A lack of deposition by the precursor alone, or a window's upper end, is therefore no sign that it's stable. In the other limit, if its carbon can also become graphite with no barrier, which may be too easy, the precursor alone still stops up to 650 °C in rev-vdW-DF2. Other residues, or fragments that don't reach bare C, can still shut the face, so that is no sign of stability either. At 225 °C in rev-vdW-DF2; 225 °C in optB88-vdW; 175 to 200 °C in RPBE the cycles don't settle, but swing, and their mean is given. Such swings need the model's uniform layer, and may not be real. Near or below the simulated amounts of O*, DFT's layers rebuild the face or react, so their saturation is unsure, and a real face may go on reacting.", "rev-vdW-DF2": 0.0, "r²SCAN+rVV10": 0.0, "optB88-vdW": 0.0, "RPBE": 0.0}], "agreement": {"margin": 25.0, "all methods but RPBE": {"on_each_member's_sign": {"agree": 0, "disagree": 0, "too_close_to_tell": 3}, "on_each_pair's_order": {"agree": 0, "disagree": 0, "too_close_to_tell": 3}}, "all methods": {"on_each_member's_sign": {"agree": 0, "disagree": 0, "too_close_to_tell": 3}, "on_each_pair's_order": {"agree": 0, "disagree": 0, "too_close_to_tell": 3}}, "r²SCAN+rVV10 against rev-vdW-DF2": {"on_each_member's_sign": {"agree": 0, "disagree": 0, "too_close_to_tell": 3}, "on_each_pair's_order": {"agree": 0, "disagree": 0, "too_close_to_tell": 3}, "mean_difference": 0.0, "mean_absolute_difference_as_percent_of_the_mean_size": null, "mean_absolute_difference_in_changes_between_members_as_percent_of_their_mean_size": null}, "optB88-vdW against rev-vdW-DF2": {"on_each_member's_sign": {"agree": 0, "disagree": 0, "too_close_to_tell": 3}, "on_each_pair's_order": {"agree": 0, "disagree": 0, "too_close_to_tell": 3}, "mean_difference": 0.0, "mean_absolute_difference_as_percent_of_the_mean_size": null, "mean_absolute_difference_in_changes_between_members_as_percent_of_their_mean_size": null}, "RPBE against rev-vdW-DF2": {"on_each_member's_sign": {"agree": 0, "disagree": 0, "too_close_to_tell": 3}, "on_each_pair's_order": {"agree": 0, "disagree": 0, "too_close_to_tell": 3}, "mean_difference": 0.0, "mean_absolute_difference_as_percent_of_the_mean_size": null, "mean_absolute_difference_in_changes_between_members_as_percent_of_their_mean_size": null}}}]}